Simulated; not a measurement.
{"material": "I4/mcm Zr₂Si(001) on P2₁/c NdPO₄(001)", "family": "metals on semiconductors and insulators", "design": {"substrate": "NdPO4", "film": "Zr2Si", "fit": 1}, "method": "One abrupt interface between two stoichiometric slabs in vacuum, at 0 K, with the film strained to the substrate. Indices are on the axes of each space group's standard setting. Each crystal was relaxed beforehand in r²SCAN+rVV10 in VASP. The learned potential PET-MAD ranked its faces and endings, and with D3 chose the arrangement, and but for magnetic metals and some other magnets set the film's thinning and inner displacements and each slab's far face, which DFT holds as they are. r²SCAN+rVV10 in our DFT code (PAW, 480 eV, dipole correction) relaxed up to 6 Å on each side of the interface, and the same atoms of each slab alone, for up to three pairs of endings. The values are those of the pair with the highest work of separation less the cost of its two cuts, which is the potential's less what the bare slabs gain in DFT. Band edges are those of the unstrained bulk crystals in HSE06, plus any spin–orbit shift from r²SCAN in VASP, lined up by the atoms' potentials in each slab's middle, and followed to the interface along any field there.", "check_against_measurements": {"summary": "The barriers were compared with published measurements on 249 pairs, whatever face was measured and with a pair's two barriers related by its measured gap, and were 0.45 eV off for electrons and 0.53 for holes (root mean square), with the largest misses on wide gaps. Their differences between two substrates under one metal beat predicting none, though for electrons only narrowly without the gaps of over 5 eV, but those between two metals on one substrate didn't: they were 0.44 eV off against 0.38, though 70% of those measured at 0.2 eV or more had the right sign. The works were compared with those of 62 pairs, mostly from liquid drops on ceramics or glass and then raised by 28% (the median by which the solid metals' calculated surface energies exceed their liquids' measured surface tensions), and were 0.76 J/m² too high on average, most of all on nitrides, SiC and diamond, and their differences were worse than predicting none (1.04 against 0.54 J/m²). The dipole is unchecked. Where two metals' barriers were calculated to differ by 0.65 eV or more, the measured difference was typically a third of that, so a ranking of metals is the calculation's, and may not hold in real contacts. The 25 electron barriers that were calculated at 0.6 eV or less, with 1.5 eV or more for holes, were 0.5 eV too low on average. About a fifth of the library was added after this comparison: most of its magnets, ordered alloys and semimetals, every crystal of over 24 atoms, and those with Pr, Nd or a noble gas. Eleven electron barriers with those metals, seven of them Cr's, were then 0.77 eV off, or 0.43 without Cr on BN, which was 2.2 eV too low. Three more were stopped unfinished.", "properties": {"electron barrier": {"bar": "missed, with an error in a change of substrate of 0.63 eV, against a bar of 0.40 and 1.31 for predicting no change", "least_change_taken_as_resolved": "0.65 eV"}, "hole barrier": {"bar": "missed, with an error in a change of substrate of 0.80 eV, against a bar of 0.40 and 1.71 for predicting no change", "least_change_taken_as_resolved": "0.8 eV"}}, "failed": {"a barrier's change between two metals on one substrate": "an error of 0.44 eV, against a bar of 0.40 and 0.38 for predicting no change", "work of separation": "an error in a change of 1.04 J/m², against a bar of 0.45 and 0.54 for predicting no change"}}, "known_limit": "Against measurements of liquid metals on crystals with a gap, this method's works of separation did worse than predicting no change. They are those of ideal, clean faces, and can be many times the measured ones, above all on diamond, SiC and nitrides.", "warnings": ["The 4f electrons of Nd are held in the core, as for a trivalent atom, by pslibrary's PAW files with an added f projector that was set by agreement with VASP.", "In real NdPO₄, 4f levels can lie inside this gap, which may then be narrower by half an eV or more, and neither code has them.", "Nothing tests how far the two crystals would react in time, or whether this interface could be grown. Other faces, endings or oxygen contents can give very different values."], "substrate": {"formula": "NdPO4", "space_group": "P2_1/c", "lattice_lengths_A": [6.391, 6.945, 8.117], "face": "(001)", "cells_in_the_ending": 1, "outer_planes_before_relaxing": "O, O₂ at 0.6 Å, NdP at 1.2 Å, NdO₂ at 1.5 Å", "on_the_relaxed_bare_face": "each element's outermost atom lies at a depth of 0.0 Å for O, 1.0 Å for P and 1.3 Å for Nd", "hse06_gap_eV": 7.51, "r2scan_rvv10_gap_without_spin_orbit_coupling_eV": 6.37, "spin_orbit_coupling_included": true, "bare_ionisation_energy_eV": 8.69, "bare_electron_affinity_eV": 1.17}, "film": {"formula": "Zr2Si", "space_group": "I4/mcm", "lattice_lengths_A": [6.619, 6.619, 5.284], "face": "(001)", "cells_in_the_ending": 1, "outer_planes_before_relaxing": "Zr₄, Si₂ at 1.3 Å, Zr₄ at 2.6 Å", "on_the_relaxed_bare_face": "each element's outermost atom lies at a depth of 0.0 Å for Zr and 1.2 Å for Si", "note": "The lattice lengths are the unstrained crystal's, and the bare levels the strained film's.", "bare_work_function_eV": 4.09}, "fit": "1 cell of Zr₂Si(001) on 1 of NdPO₄(001), with [010] along [100], in 44.4 Å² and 102 atoms; the film is strained by +4.9% and −3.5% in the plane and −0.1% along its normal", "values": {"electron_barrier_eV": 2.17, "hole_barrier_eV": 5.34, "work_of_separation_J_per_m2": 1.56, "shortest_distance_across_A": 2.21, "interface_dipole_eV": 0.74}, "standard_errors": {"work_of_separation_J_per_m2": 0.03, "electron_barrier_eV": 0.01, "hole_barrier_eV": 0.01, "interface_dipole_eV": 0.09}, "definitions": {"electron_barrier_eV": "The substrate's conduction edge less the Fermi level.", "hole_barrier_eV": "The Fermi level less the substrate's valence edge.", "work_of_separation_J_per_m2": "The energy to part the interface into two relaxed slabs, with the film still strained.", "shortest_distance_across_A": "The shortest distance between an atom of the substrate and one of the film.", "interface_dipole_eV": "How far joining raises the film's levels against the substrate's, from where a common vacuum level puts them.", "standard_errors": "Rough allowances for tied endings, a field in a slab, charge in r²SCAN's bands or a semimetal's gap on the k-mesh. They aren't statistical, and leave out the method's own error."}, "search": ["the learned potential PET-MAD, with D3's dispersion, relaxed 32 placings of 3 pairs of endings, and has a work of separation of 1.51 J/m² for this one", "NdPO₄ ends, before relaxing and in one cell of its face, in O, O₂ at 0.6 Å, NdP at 1.2 Å, NdO₂ at 1.5 Å", "Zr₂Si ends, before relaxing and in one cell of its face, in Zr₄, Si₂ at 1.3 Å, Zr₄ at 2.6 Å", "the potential has no spin, and was given La in place of Nd"], "other_endings": ["in the same DFT with Zr₂Si ending in Si, Zr₄ at 1.3 Å, Si₂ at 2.6 Å (the cut goes through a plane of Si₂, and leaves it partly filled, with Si), which ranks 0.03 J/m² behind: electron barrier 2.20 eV, hole barrier 5.32 eV, dipole +0.91 eV and work of separation 1.49 J/m², with a bare work function of 4.28 eV for Zr₂Si and Zr–O nearest across (its joined cell's furthest atom, of O, moved 0.38 Å)", "in the same DFT with Zr₂Si ending in Si₂, Zr₄ at 1.3 Å, Si₂ at 2.6 Å, which ranks 0.88 J/m² behind: electron barrier 2.59 eV, hole barrier 4.93 eV, dipole +1.04 eV and work of separation 0.68 J/m², with a bare work function of 4.80 eV for Zr₂Si and Si–O nearest across (its joined cell's furthest atom, of Si, moved 0.36 Å)", "another pair of endings ties with the first, in this ranking or in the potential's alone, so its values could have come first"], "bonding": "shortest distance across 2.21 Å (Zr–O, the film's atom first); contacts within 1.17 times their covalent radii and 0.7 Å of both atoms' shortest: Zr–O 6.8 per nm² at 2.21–2.35 Å, Zr–Nd 4.5 per nm² at 3.93–3.99 Å", "structure": {"cell_A": [[6.391, 0.0, 0.0], [0.0, 6.945, 0.0], [0.0, 0.0, 46.08]], "symbols": "O O O P Nd O O Nd P O O O O O O P Nd O O Nd P O O O O O O P Nd O O Nd P O O O O O O P Nd O O Nd P O O O O O O P Nd O O Nd P O O O O O O P Nd O O Nd P O O O Si Si Zr Zr Zr Zr Si Si Zr Zr Zr Zr Si Si Zr Zr Zr Zr Si Si Zr Zr Zr Zr Si Si Zr Zr Zr Zr", "substrate_atoms": 72, "positions_from_the_learned_potential_A": [[3.87, 2.44, 6.59], [1.79, 1.05, 7.28], [3.75, 5.44, 7.27], [2.75, 2.22, 7.6], [5.87, 2.26, 7.94], [5.7, 6.85, 8.05], [1.74, 3.4, 7.77], [1.62, 5.78, 8.35], [4.7, 5.72, 8.4], [3.53, 1.97, 8.93], [5.64, 4.54, 8.78], [3.86, 6.04, 9.66], [1.28, 0.68, 10.01], [5.84, 2.27, 10.56], [1.32, 4.93, 10.64], [0.32, 1.11, 11.13], [3.47, 1.09, 11.21], [3.2, 3.49, 11.48], [5.71, 0.03, 11.53], [5.42, 4.58, 11.62], [2.2, 4.6, 11.84], [1.2, 1.48, 12.31], [3.06, 5.79, 12.35], [1.22, 4.21, 12.96], [5.25, 2.74, 13.29], [3.41, 1.16, 13.89], [5.27, 5.46, 13.94], [4.27, 2.34, 14.41], [1.03, 2.38, 14.55], [0.8, 6.91, 14.75], [3.26, 3.44, 14.77], [3.04, 5.85, 14.96], [6.18, 5.81, 15.11], [5.19, 1.99, 15.58], [0.65, 4.63, 15.62], [5.21, 6.21, 16.22], [2.84, 0.74, 16.56], [1.01, 2.32, 17.16], [2.86, 4.96, 17.21], [1.86, 1.13, 17.68], [5.01, 1.1, 17.82], [4.79, 3.51, 18.02], [0.85, 0.03, 18.03], [0.63, 4.57, 18.23], [3.78, 4.6, 18.37], [2.78, 1.48, 18.84], [4.63, 5.79, 18.89], [2.8, 4.21, 19.49], [0.43, 2.74, 19.83], [4.99, 1.16, 20.43], [0.45, 5.46, 20.47], [5.87, 2.32, 20.96], [2.65, 2.33, 21.09], [2.34, 6.88, 21.35], [4.88, 3.42, 21.37], [4.57, 5.83, 21.48], [1.34, 5.76, 21.67], [0.38, 1.93, 22.14], [2.2, 4.56, 22.15], [0.39, 6.1, 22.84], [4.3, 0.86, 23.24], [2.47, 2.31, 24.06], [4.35, 5.06, 23.81], [3.35, 1.09, 24.42], [0.12, 1.09, 24.5], [6.1, 3.47, 24.66], [2.35, 6.91, 24.67], [1.97, 4.56, 24.74], [5.17, 4.63, 25.02], [4.25, 1.29, 25.65], [6.12, 5.74, 25.58], [4.1, 4.28, 26.06], [5.49, 3.56, 39.49], [2.29, 0.08, 39.49], [4.46, 1.27, 38.4], [0.12, 5.84, 38.4], [1.27, 2.37, 38.4], [3.32, 4.75, 38.4], [2.29, 0.09, 37.05], [5.49, 3.56, 37.05], [1.31, 4.68, 35.77], [3.27, 2.43, 35.77], [4.51, 5.91, 35.77], [0.07, 1.21, 35.78], [5.49, 3.56, 34.44], [2.29, 0.08, 34.43], [4.5, 1.22, 33.12], [0.07, 5.9, 33.12], [1.3, 2.43, 33.12], [3.28, 4.68, 33.12], [2.3, 0.08, 31.81], [5.48, 3.56, 31.8], [1.29, 4.69, 30.49], [3.27, 2.42, 30.47], [4.51, 5.92, 30.45], [0.09, 1.21, 30.46], [5.49, 3.57, 29.19], [2.32, 0.08, 29.11], [4.5, 1.3, 27.86], [0.16, 5.9, 27.86], [1.23, 2.41, 28.0], [3.22, 4.61, 28.02]], "relaxed_positions_A": [[3.87, 2.44, 6.59], [1.79, 1.05, 7.28], [3.75, 5.44, 7.27], [2.75, 2.22, 7.6], [5.87, 2.26, 7.94], [5.7, 6.85, 8.05], [1.74, 3.4, 7.77], [1.62, 5.78, 8.35], [4.7, 5.72, 8.4], [3.53, 1.97, 8.93], [5.64, 4.54, 8.78], [3.86, 6.04, 9.66], [1.28, 0.68, 10.01], [5.84, 2.27, 10.56], [1.32, 4.93, 10.64], [0.32, 1.11, 11.13], [3.47, 1.09, 11.21], [3.2, 3.49, 11.48], [5.71, 0.03, 11.53], [5.42, 4.58, 11.62], [2.2, 4.6, 11.84], [1.2, 1.48, 12.31], [3.06, 5.79, 12.35], [1.22, 4.21, 12.96], [5.25, 2.74, 13.29], [3.41, 1.16, 13.89], [5.27, 5.46, 13.94], [4.27, 2.34, 14.41], [1.03, 2.38, 14.55], [0.8, 6.91, 14.75], [3.26, 3.44, 14.77], [3.04, 5.85, 14.96], [6.18, 5.81, 15.11], [5.19, 1.99, 15.58], [0.65, 4.63, 15.62], [5.21, 6.21, 16.22], [2.84, 0.74, 16.56], [1.01, 2.32, 17.16], [2.86, 4.96, 17.21], [1.86, 1.13, 17.68], [5.01, 1.1, 17.82], [4.79, 3.51, 18.02], [0.85, 0.03, 18.03], [0.63, 4.57, 18.23], [3.78, 4.6, 18.37], [2.78, 1.48, 18.84], [4.63, 5.79, 18.89], [2.8, 4.21, 19.49], [0.43, 2.74, 19.83], [4.99, 1.16, 20.43], [0.45, 5.46, 20.47], [5.86, 2.34, 20.96], [2.62, 2.35, 21.09], [2.39, 6.89, 21.31], [4.85, 3.44, 21.32], [4.62, 5.86, 21.51], [1.37, 5.78, 21.65], [0.4, 1.97, 22.12], [2.23, 4.57, 22.11], [0.4, 6.14, 22.79], [4.35, 0.84, 23.14], [2.51, 2.31, 23.95], [4.41, 5.05, 23.73], [3.39, 1.08, 24.32], [0.14, 1.08, 24.4], [6.21, 3.47, 24.56], [2.37, 6.9, 24.55], [2.06, 4.56, 24.72], [5.25, 4.61, 24.92], [4.31, 1.27, 25.54], [6.19, 5.74, 25.49], [4.17, 4.26, 25.95], [5.59, 3.59, 39.45], [2.39, 0.11, 39.45], [4.56, 1.3, 38.37], [0.22, 5.87, 38.37], [1.36, 2.4, 38.36], [3.42, 4.78, 38.37], [2.39, 0.12, 37.01], [5.59, 3.59, 37.01], [1.41, 4.71, 35.74], [3.37, 2.46, 35.74], [4.61, 5.94, 35.74], [0.17, 1.24, 35.74], [5.59, 3.59, 34.41], [2.39, 0.11, 34.4], [4.6, 1.25, 33.09], [0.17, 5.93, 33.08], [1.4, 2.46, 33.09], [3.38, 4.71, 33.09], [2.39, 0.12, 31.78], [5.58, 3.58, 31.78], [1.4, 4.72, 30.45], [3.37, 2.45, 30.44], [4.61, 5.95, 30.42], [0.19, 1.23, 30.43], [5.58, 3.59, 29.13], [2.41, 0.11, 29.08], [4.56, 1.29, 27.76], [0.27, 5.94, 27.78], [1.32, 2.45, 27.96], [3.32, 4.65, 27.96]], "largest_force_eV_per_A": 0.032}, "run_times": ["structure search with the learned potential PET-MAD and D3 (102 atoms): 249 s on 16 vCPUs (Intel Xeon).", "r²SCAN+rVV10 potentials and edges of a bulk crystal in our DFT code (24 atoms): 10 s on 16 vCPUs (AMD EPYC).", "HSE06 band edges of a bulk crystal in our DFT code (24 atoms): 28 s on 60 vCPUs (AMD EPYC).", "r²SCAN+rVV10 relaxation of a slab in our DFT code, 7 runs (30 to 102 atoms): 44 to 658 s each on 16 vCPUs (Intel Xeon).", "r²SCAN+rVV10 single point of a slab in our DFT code, 7 runs (30 to 102 atoms): 39 to 494 s each on 16 vCPUs (Intel Xeon)."]}